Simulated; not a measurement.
{"property": "how strain changes a point defect's energies", "host": "zinc-blende GaAs", "formula": "GaAs", "defect": "N on a site of As paired with Sn on a site of Ga", "symbol": "N_As–Sn_Ga", "method": "Plane-wave PAW DFT, in a supercell of 256 sites with one k-point away from Γ, Gaussian smearing of 0.01 eV and no symmetry, at 0 K and without vibrations, dispersion or spin–orbit coupling. Each charge starts from its own lowest site, structure and spin, which a search of many sites, rebonded shapes and random moves had found in r²SCAN and HSE06, without strain and with an older build. HSE06 relaxed the atoms to 0.005 eV/Å without strain, and to 0.01 at each strain of the series. DD-r²SCAN and r²SCAN each moved the atoms again, without strain. Each method has its own lattice and elastic constants, and its cutoff's middle is 510 eV in HSE06, 570 eV in DD-r²SCAN and 570 eV in r²SCAN. DD-r²SCAN is a dielectric-dependent global hybrid on r²SCAN, whose 8.6% of exact exchange is the inverse of r²SCAN's optical permittivity. G₀W₀ gives only the slope of the host's gap, on r²SCAN's orbitals and lattice and among 6×6×6 k-points, and warned that its gap or screening isn't converged. Each relaxed cell was searched for lower electronic states, with an open shell's net spin held. A strained one starts from the unstrained structure and magnetic order, so another form may come lower under strain. Dipoles come from the stress less the perfect supercell's, averaged over the defect's own symmetry. Charged formation energies have Kumagai and Oba's correction, with r²SCAN's static permittivity and its slope in the strain. Their dipoles take the band edge's own slope, in place of the program's estimated offset.", "known_error": "Against measurements, and as a share of their mean size, HSE06 missed the volumes of 12 dopants in Si, Ge, GaAs and diamond by 20% on average, the pressure shifts of 16 levels in Si, Ge, GaAs and InP by 19%, and the traceless dipoles of 6 defects in Si and diamond by 26%, with every clear sign right. Most of those levels' shifts are largely the band's own. No other host was checked, and so no oxide or nitride.", "definitions": "Strain and stress are positive in tension. The conventional cell's a lies along x and its b in the plane of x and y, and tensors are listed as xx, yy, zz, yz, xz and xy. The elastic dipole is minus the formation energy's slope in the strain, with the atoms' chemical potentials fixed. The relaxation volume is that energy's slope in the pressure, where 1 Å³ is 6.24 meV/GPa. It's the crystal's change of volume at a fixed number of sites. An atom's listed neighbours are only its nearest, and may leave out bonds that are over about a tenth longer. A charged defect's values depend on where its electrons go, and have the Fermi level tied to the valence band's top unless they name the conduction band. Where a strain splits either edge, dipoles and slopes take its mean, while the series takes the highest valence state and the lowest conduction one. Under biaxial strain the crystal is a film on the named plane with a free face, and under uniaxial stress a bar along the named direction with free sides, both by linear elasticity. Slopes are for the printed orientation under each equivalent plane or direction. The series takes at each sign the one that lowers the energy most, as if the defect could turn. Each charge is oriented and turned by itself, so the difference of two charges' printed slopes needn't be a level's.", "notes": ["At the charge +1: In the search this pair lay above its separated parts at every Fermi level, so it isn't bound, and would last only while they can't move."], "host_crystal": {"space_group": "F-43m", "a_b_c_Å": {"HSE06": [5.683, 5.683, 5.683], "DD-r²SCAN": [5.658, 5.658, 5.658], "r²SCAN": [5.668, 5.668, 5.668]}, "volume_per_atom_Å3": {"HSE06": 22.95, "DD-r²SCAN": 22.64, "r²SCAN": 22.76}, "bulk_modulus_GPa": {"HSE06": 72, "DD-r²SCAN": 75, "r²SCAN": 72}, "elastic_constants_in_HSE06_GPa": {"C11": 117, "C12": 50, "C44": 60}, "band_gap_eV": {"HSE06": 1.29, "DD-r²SCAN": 1.4, "r²SCAN": 0.96}, "gap_under_pressure_meV_per_GPa": {"HSE06": 118.0, "DD-r²SCAN": 113.3, "r²SCAN": 110.7, "G₀W₀": 123.9}, "dipole_to_add_per_unit_charge_for_the_conduction_band_in_HSE06_eV": [8.5, 8.5, 8.5, 0.0, 0.0, 0.0]}, "states": [{"charge": 1, "net_spin_μB": 0, "structure_in_HSE06": {"point_group_within_0.04_Å": "3m", "in_words": "One Sn has 1 N at 2.20 Å and 3 As at 2.63 Å, and lies 0.32 Å from a site of Ga, which in the perfect crystal has 4 neighbours at a mean 2.46 Å. One N has 3 Ga at 2.09 Å and 1 Sn at 2.20 Å, and lies on a site of As, which in the perfect crystal has 4 neighbours at a mean 2.46 Å. The host's other largest moves are Ga by 0.35 Å, Ga by 0.35 Å and Ga by 0.35 Å.", "nearest_atoms_Å": ["N -0.64 -0.64 -0.64", "Sn 0.64 0.64 0.64", "Ga 0.59 -1.83 -1.83", "Ga -1.83 0.59 -1.83", "Ga -1.83 -1.83 0.59", "As 2.25 2.25 -0.68", "As 2.25 -0.68 2.25", "As -0.68 2.25 2.25"]}, "Bader_charges_and_volumes_in_HSE06": "Sn +1.10 e and 22.5 Å³; N -1.52 e and 16.8 Å³; the perfect host's As -0.81 e and 29.4 Å³; the perfect host's Ga +0.81 e and 16.5 Å³", "elastic_dipole_eV": {"HSE06": [-8.1, -8.1, -8.1, 0.3, 0.3, 0.3], "DD-r²SCAN": [-7.7, -7.7, -7.7, 0.3, 0.3, 0.3], "r²SCAN": [-7.3, -7.3, -7.3, 0.3, 0.3, 0.3]}, "relaxation_volume_Å3": {"HSE06": -18.1, "DD-r²SCAN": -16.5, "r²SCAN": -16.1}, "relaxation_volume_with_the_Fermi_level_at_the_conduction_band_Å3": {"HSE06": 0.8, "DD-r²SCAN": 1.7, "r²SCAN": 1.6}, "slopes_of_the_formation_energy": {"meV_per_%_of_biaxial_strain": {"(0 0 1), (0 1 0), (1 0 0)": {"HSE06": 93, "DD-r²SCAN": 88, "r²SCAN": 83}}, "meV_per_%_of_strain_under_uniaxial_stress": {"[1 1 0], [0 1 1], [1 0 1]": {"HSE06": 43, "DD-r²SCAN": 41, "r²SCAN": 38}, "[1 -1 0], [1 0 -1], [0 1 -1]": {"HSE06": 48, "DD-r²SCAN": 46, "r²SCAN": 44}}}}, {"charge": 0, "net_spin_μB": 1, "structure_in_HSE06": {"point_group_within_0.04_Å": "3m", "in_words": "One Sn has 1 N at 2.41 Å and 3 As at 2.68 Å, and lies 0.38 Å from a site of Ga, which in the perfect crystal has 4 neighbours at a mean 2.46 Å. One N has 3 Ga at 2.02 Å and 1 Sn at 2.41 Å, and lies 0.32 Å from a site of As, which in the perfect crystal has 4 neighbours at a mean 2.46 Å. The host's other largest moves are Ga by 0.36 Å, Ga by 0.36 Å and Ga by 0.36 Å. The largest moments, in μB, are 0.20 on N and 0.20 on Sn.", "nearest_atoms_Å": ["N 0.69 0.69 -0.69", "Sn -0.69 -0.69 0.69", "Ga 1.78 1.78 0.62", "Ga 1.78 -0.62 -1.78", "Ga -0.62 1.78 -1.78", "As -2.37 -2.37 -0.54", "As 0.54 -2.37 2.37", "As -2.37 0.54 2.37"]}, "Bader_charges_and_volumes_in_HSE06": "Sn +0.91 e and 24.5 Å³; N -1.51 e and 16.4 Å³", "elastic_dipole_eV": {"HSE06": [-6.6, -6.6, -6.6, -2.4, -2.4, 2.4], "DD-r²SCAN": [-6.3, -6.3, -6.3, -2.6, -2.6, 2.6], "r²SCAN": [-6.0, -6.0, -6.0, -2.4, -2.4, 2.4]}, "relaxation_volume_Å3": {"HSE06": -14.6, "DD-r²SCAN": -13.4, "r²SCAN": -13.2}, "slopes_of_the_formation_energy": {"meV_per_%_of_biaxial_strain": {"(0 0 1), (0 1 0), (1 0 0)": {"HSE06": 76, "DD-r²SCAN": 72, "r²SCAN": 68}}, "meV_per_%_of_strain_under_uniaxial_stress": {"[1 1 0], [1 0 -1], [0 1 -1]": {"HSE06": 12, "DD-r²SCAN": 9, "r²SCAN": 10}, "[1 -1 0], [0 1 1], [1 0 1]": {"HSE06": 62, "DD-r²SCAN": 62, "r²SCAN": 58}}}}, {"charge": -1, "net_spin_μB": 0, "structure_in_HSE06": {"point_group_within_0.04_Å": "3m", "in_words": "One Sn has 3 As at 2.69 Å and 1 N at 2.90 Å, and lies 0.36 Å from a site of Ga, which in the perfect crystal has 4 neighbours at a mean 2.46 Å. One N has 3 Ga at 1.92 Å, and lies 0.80 Å from a site of As, which in the perfect crystal has 4 neighbours at a mean 2.46 Å. The host's other largest moves are Ga by 0.42 Å, Ga by 0.42 Å and Ga by 0.42 Å.", "nearest_atoms_Å": ["N 0.84 0.83 -0.84", "Sn -0.84 -0.83 0.84", "Ga 1.69 1.68 0.66", "Ga 1.69 -0.66 -1.69", "Ga -0.66 1.69 -1.69", "As -2.54 -2.54 -0.35", "As 0.35 -2.54 2.54", "As -2.54 0.35 2.54"]}, "Bader_charges_and_volumes_in_HSE06": "Sn +0.68 e and 27.1 Å³; N -1.59 e and 16.3 Å³", "elastic_dipole_eV": {"HSE06": [-4.7, -4.7, -4.7, -5.5, -5.5, 5.5], "DD-r²SCAN": [-4.5, -4.5, -4.5, -5.6, -5.6, 5.6], "r²SCAN": [-4.3, -4.3, -4.3, -5.3, -5.3, 5.3]}, "relaxation_volume_Å3": {"HSE06": -10.4, "DD-r²SCAN": -9.6, "r²SCAN": -9.5}, "relaxation_volume_with_the_Fermi_level_at_the_conduction_band_Å3": {"HSE06": -29.3, "DD-r²SCAN": -27.8, "r²SCAN": -27.3}, "slopes_of_the_formation_energy": {"meV_per_%_of_biaxial_strain": {"(0 0 1), (0 1 0), (1 0 0)": {"HSE06": 54, "DD-r²SCAN": 51, "r²SCAN": 49}}, "meV_per_%_of_strain_under_uniaxial_stress": {"[1 1 0], [1 0 -1], [0 1 -1]": {"HSE06": -29, "DD-r²SCAN": -32, "r²SCAN": -30}, "[1 -1 0], [0 1 1], [1 0 1]": {"HSE06": 82, "DD-r²SCAN": 82, "r²SCAN": 79}}}}], "levels": [{"transition": "(+1/0)", "above_the_valence_band_eV": {"HSE06": 1.0, "DD-r²SCAN": 0.96, "r²SCAN": 0.73}, "growth_of_its_distance_from_the_valence_band_meV_per_GPa": {"HSE06": 21, "DD-r²SCAN": 19, "r²SCAN": 18}, "growth_of_its_distance_from_the_conduction_band_meV_per_GPa": {"HSE06": 97, "DD-r²SCAN": 94, "r²SCAN": 93}}, {"transition": "(0/-1)", "above_the_valence_band_eV": {"HSE06": 1.1, "DD-r²SCAN": 1.11, "r²SCAN": 0.91}, "growth_of_its_distance_from_the_valence_band_meV_per_GPa": {"HSE06": 26, "DD-r²SCAN": 24, "r²SCAN": 23}, "growth_of_its_distance_from_the_conduction_band_meV_per_GPa": {"HSE06": 92, "DD-r²SCAN": 90, "r²SCAN": 88}}], "agreement_of_the_methods": "Each of the defect's volumes and slopes has 3 methods. Of the 18 that aren't close to zero, they agree on every sign, and their range is a median 10% of the largest size. They agree on the order of the charges' volumes.", "series_in_HSE06": {"hydrostatic_pressure": {"volume_change_%": [-1.5, 0.0, 1.5], "pressure_GPa": [1.12, 0.0, -1.04], "band_gap_eV": [1.413, 1.285, 1.158], "charge_+1": {"change_in_formation_energy_meV": [-124, 0, 120], "the_same_at_the_conduction_band_meV": [4, 0, -8], "mean_distance_from_Sn_to_its_1_nearest_N_Å": [2.192, 2.201, 2.208], "mean_distance_from_N_to_its_3_nearest_Ga_Å": [2.082, 2.094, 2.106]}, "charge_0": {"change_in_formation_energy_meV": [-102, 0, 96], "mean_distance_from_Sn_to_its_1_nearest_N_Å": [2.387, 2.407, 2.429], "mean_distance_from_N_to_its_3_nearest_Ga_Å": [2.009, 2.017, 2.024]}, "charge_-1": {"change_in_formation_energy_meV": [-75, 0, 67], "mean_distance_from_Sn_to_its_3_nearest_As_Å": [2.681, 2.692, 2.703], "mean_distance_from_N_to_its_3_nearest_Ga_Å": [1.911, 1.917, 1.923]}, "(+1/0)_above_the_valence_band_eV": [1.021, 0.999, 0.975], "(0/-1)_above_the_valence_band_eV": [1.126, 1.099, 1.07]}, "biaxial_strain_on_(0 0 1)_unless_another_is_named": {"strain_%": [-2.0, -1.0, 0.0, 1.0, 2.0], "stress_GPa": [-2.67, -1.29, 0.0, 1.2, 2.32], "volume_change_per_unit_strain": 1.15, "band_gap_eV": [1.393, 1.343, 1.285, 1.115, 0.947], "rise_of_the_valence_top_beyond_its_mean_slope_meV": [83, 39, 0, 72, 139], "what_spin–orbit_coupling_would_add_to_that_rise_meV": [1, 0, 0, -30, -49], "charge_+1": {"change_in_formation_energy_meV": [-118, -58, 0, 161, 312], "the_same_at_the_conduction_band_meV": [-10, 0, 0, -9, -26], "mean_distance_from_Sn_to_its_1_nearest_N_Å": [2.187, 2.195, 2.201, 2.208, 2.215], "mean_distance_from_N_to_its_3_nearest_Ga_Å": [2.075, 2.085, 2.094, 2.103, 2.113]}, "charge_0": {"change_in_formation_energy_meV": [-180, -82, 0, 70, 129], "mean_distance_from_Sn_to_its_1_nearest_N_Å": [2.372, 2.391, 2.407, 2.422, 2.435], "mean_distance_from_N_to_its_3_nearest_Ga_Å": [2.005, 2.011, 2.017, 2.023, 2.029]}, "charge_-1": {"change_in_formation_energy_meV": [-242, -105, 0, -27, -68], "mean_distance_from_Sn_to_its_3_nearest_As_Å": [2.678, 2.683, 2.692, 2.701, 2.711], "mean_distance_from_N_to_its_3_nearest_Ga_Å": [1.911, 1.913, 1.917, 1.922, 1.928]}, "(+1/0)_above_the_valence_band_eV": [0.936, 0.974, 0.999, 0.907, 0.815], "(0/-1)_above_the_valence_band_eV": [1.037, 1.077, 1.099, 1.002, 0.903]}, "uniaxial_stress_along_[1 1 0]_unless_another_is_named": {"strain_%": [-1.0, 0.0, 1.0], "stress_GPa": [-1.25, 0.0, 1.19], "volume_change_per_unit_strain": 0.56, "band_gap_eV": [1.271, 1.285, 1.201], "rise_of_the_valence_top_beyond_its_mean_slope_meV": [60, 0, 34], "what_spin–orbit_coupling_would_add_to_that_rise_meV": [-25, 0, -7], "charge_+1": {"direction": ["[1 -1 0]", null, "[1 1 0]"], "change_in_formation_energy_meV": [10, 0, 76], "the_same_at_the_conduction_band_meV": [-4, 0, -8], "mean_distance_from_Sn_to_its_1_nearest_N_Å": [2.201, 2.201, 2.208], "mean_distance_from_N_to_its_3_nearest_Ga_Å": [2.088, 2.094, 2.097]}, "charge_0": {"direction": ["[1 -1 0]", null, "[1 1 0]"], "change_in_formation_energy_meV": [-65, 0, 7], "mean_distance_from_Sn_to_its_1_nearest_N_Å": [2.419, 2.407, 2.433], "mean_distance_from_N_to_its_3_nearest_Ga_Å": [2.01, 2.017, 2.016]}, "charge_-1": {"direction": ["[1 -1 0]", null, "[1 1 0]"], "change_in_formation_energy_meV": [-145, 0, -72], "mean_distance_from_Sn_to_its_3_nearest_As_Å": [2.686, 2.692, 2.694], "mean_distance_from_N_to_its_3_nearest_Ga_Å": [1.913, 1.917, 1.918]}, "(+1/0)_above_the_valence_band_eV": [0.924, 0.999, 0.93], "(0/-1)_above_the_valence_band_eV": [1.019, 1.099, 1.021]}}, "run_times": ["HSE06 relaxation and search for lower states of the perfect supercell, in the DFT code (256 atoms): 126 s on one H200.", "HSE06 relaxation and search for lower states, in the DFT code, 3 runs (256 atoms): 131 to 153 s each on one H100.", "HSE06 relaxations and searches for lower states under strain of the perfect supercell, in the DFT code (256 atoms): 252 s on one H100.", "HSE06 relaxations and searches for lower states under strain of the perfect supercell, in the DFT code, 3 runs (256 atoms): 242 to 459 s each on one H200.", "HSE06 relaxations and searches for lower states under strain, in the DFT code, 3 runs (256 atoms): 970 to 1,102 s each on one H100.", "DD-r²SCAN relaxation and search for lower states of the perfect supercell, in the DFT code (256 atoms): 180 s on one H100.", "DD-r²SCAN relaxation and search for lower states, in the DFT code, 3 runs (256 atoms): 165 to 192 s each on one H100.", "r²SCAN relaxation and search for lower states of the perfect supercell, in the DFT code (256 atoms): 332 s on 32 vCPUs (AMD EPYC).", "r²SCAN relaxation and search for lower states, in the DFT code, 3 runs (256 atoms): 689 to 1,035 s each on 32 vCPUs (AMD EPYC 9755, Intel Xeon 6975P-C)."]}